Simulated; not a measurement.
{"material": "Cmm2 V₂MoO₈(100) on P4/nmm LaCuOSe(101)", "family": "junctions of semiconductors and insulators", "design": {"substrate": "LaCuOSe", "film": "V2MoO8", "fit": 1}, "method": "One abrupt interface between two stoichiometric slabs in vacuum, at 0 K, with the film strained to the substrate. Indices are on the axes of each space group's standard setting. Each crystal was relaxed beforehand in r²SCAN+rVV10 in VASP. The learned potential PET-MAD ranked its faces and endings, and with D3 chose the arrangement, and but for magnetic metals and some other magnets set the film's thinning and inner displacements and each slab's far face, which DFT holds as they are. r²SCAN+rVV10 in our DFT code (PAW, 480 eV, dipole correction) relaxed up to 6 Å on each side of the interface, and the same atoms of each slab alone, for up to three pairs of endings. The values are those of the pair with the highest work of separation less the cost of its two cuts, which is the potential's less what the bare slabs gain in DFT. Band edges are those of the unstrained bulk crystals in HSE06, plus any spin–orbit shift from r²SCAN in VASP, lined up by the atoms' potentials in each slab's middle, and followed to the interface along any field there.", "check_against_measurements": {"summary": "The valence offsets were compared with published measurements on 103 pairs, whatever face was measured, and the conduction offsets on 40, many of them derived from measured gaps. They were 0.91 and 0.93 eV off (root mean square). Half of the valence offsets were within 0.38 eV, but 19 missed by over 1 eV, and the worst by 3.9 eV. Sorted afterwards, those with a face that is said to be made neutral by a partly filled plane, or with a warning of a field, did no better than predicting no change, and those with a gap of over 6 eV were about 1.2 eV off. The work and the dipole are unchecked. About a fifth of the library was added after this comparison: most of its magnets, ordered alloys and semimetals, every crystal of over 24 atoms, and those with Pr, Nd or a noble gas.", "properties": {"valence offset": {"bar": "missed, with a mean error in a change of 0.92 eV, against a bar of 0.35 and 1.76 for predicting no change", "least_change_taken_as_resolved": "0.95 eV"}, "conduction offset": {"bar": "missed, with a mean error in a change of 0.70 eV, against a bar of 0.35 and 1.42 for predicting no change", "least_change_taken_as_resolved": "0.95 eV"}}}, "known_limit": "Our DFT code often warns that a k-mesh, which is shifted off Γ, lacks the crystal's symmetry. For 107 bulk crystals with that warning, the HSE06 gaps were within 0.1 eV of VASP's. Its effect on the slabs is untested.", "warnings": ["Nothing tests how far the two crystals would react in time, or whether this interface could be grown. Other faces, endings or oxygen contents can give very different values."], "caution": "Some of these results are doubtful; see the notes after them.", "substrate": {"formula": "LaCuOSe", "space_group": "P4/nmm", "lattice_lengths_A": [4.043, 4.043, 8.748], "face": "(101)", "cells_in_the_ending": 1, "outer_planes_before_relaxing": "La, CuO at 0.5 Å, Se at 1.1 Å, Se at 1.7 Å", "on_the_relaxed_bare_face": "each element's outermost atom lies at a depth of 0.0 Å for La, 0.2 Å for O, 0.8 Å for Se and 1.0 Å for Cu", "hse06_gap_eV": 2.62, "r2scan_rvv10_gap_without_spin_orbit_coupling_eV": 1.82, "spin_orbit_coupling_included": true, "bare_ionisation_energy_eV": 3.29, "bare_electron_affinity_eV": 0.67}, "film": {"formula": "V2MoO8", "space_group": "Cmm2", "lattice_lengths_A": [3.654, 19.198, 3.999], "face": "(100)", "cells_in_the_ending": 1, "outer_planes_before_relaxing": "V₂MoO₈, V₂MoO₈ at 1.8 Å", "on_the_relaxed_bare_face": "each element's outermost atom lies at a depth of 0.0 Å for O, 0.6 Å for Mo and 0.8 Å for V", "note": "The lattice lengths are the unstrained crystal's, and the bare levels the strained film's.", "hse06_gap_eV": 1.95, "r2scan_rvv10_gap_without_spin_orbit_coupling_eV": 1.01, "spin_orbit_coupling_included": true, "bare_ionisation_energy_eV": 8.32, "bare_electron_affinity_eV": 6.37}, "fit": "1 cell of V₂MoO₈(100) on 2 of LaCuOSe(101), with [001] along [010], in 77.9 Å² and 223 atoms; the film is strained by +1.1% and +0.4% in the plane and −0.4% along its normal", "values": {"valence_offset_eV": -1.41, "conduction_offset_eV": -2.08, "work_of_separation_J_per_m2": 1.29, "shortest_distance_across_A": 1.87, "interface_dipole_eV": 3.62, "alignment": "staggered (type II), with the lower conduction edge in V₂MoO₈ and the higher valence edge in LaCuOSe"}, "standard_errors": {"valence_offset_eV": 0.2, "conduction_offset_eV": 0.2, "interface_dipole_eV": 0.2}, "definitions": {"valence_offset_eV": "The film's valence edge less the substrate's.", "conduction_offset_eV": "The film's conduction edge less the substrate's.", "work_of_separation_J_per_m2": "The energy to part the interface into two relaxed slabs, with the film still strained.", "shortest_distance_across_A": "The shortest distance between an atom of the substrate and one of the film.", "interface_dipole_eV": "How far joining raises the film's levels against the substrate's, from where a common vacuum level puts them.", "standard_errors": "Rough allowances for tied endings, a field in a slab, charge in r²SCAN's bands or a semimetal's gap on the k-mesh. They aren't statistical, and leave out the method's own error."}, "search": ["the learned potential PET-MAD, with D3's dispersion, relaxed 32 placings of 2 pairs of endings, and has a work of separation of 1.27 J/m² for this one", "LaCuOSe ends, before relaxing and in one cell of its face, in La, CuO at 0.5 Å, Se at 1.1 Å, Se at 1.7 Å", "V₂MoO₈ ends, before relaxing and in one cell of its face, in V₂MoO₈, V₂MoO₈ at 1.8 Å"], "other_endings": ["in the same DFT with LaCuOSe ending in Se, CuO at 0.6 Å, La at 1.1 Å, La at 1.9 Å, which ranks 0.38 J/m² behind: valence offset −1.40 eV, conduction offset −2.08 eV, dipole +1.86 eV and work of separation 0.90 J/m², with a bare ionisation energy of 5.06 eV for LaCuOSe and V–O nearest across (its joined cell's furthest atom, of La, moved 1.91 Å; less sure, for a field in a slab, charge in r²SCAN's own bands, a rearranged joined cell and the start of a reaction or of mixing)"], "bonding": "shortest distance across 1.87 Å (Mo–O, the film's atom first); contacts within 1.17 times their covalent radii and 0.7 Å of both atoms' shortest: Mo–O 1.3 per nm² at 1.87 Å, O–Cu 1.3 per nm² at 2.04 Å, O–La 7.7 per nm² at 2.38–2.76 Å, V–Se 2.6 per nm² at 3.00–3.02 Å", "structure": {"cell_A": [[4.043, 0.0, 0.0], [0.0, 19.274, 0.0], [0.0, 0.0, 56.0]], "symbols": "La Cu O Se Se Cu O La La Cu O Se Se Cu O La La Cu O Se Se Cu O La La Cu O Se Se Cu O La La Cu O Se Se Cu O La La Cu O Se Se Cu O La La Cu O Se Se Cu O La La Cu O Se Se Cu O La La Cu O Se Se Cu O La La Cu O Se Se Cu O La V V Mo O O O O O O O O V V Mo O O O O O O O O V V Mo O O O O O O O O V V Mo O O O O O O O O V V Mo O O O O O O O O V V Mo O O O O O O O O V V Mo O O O O O O O O V V Mo O O O O O O O O V V Mo O O O O O O O O V V Mo O O O O O O O O V V Mo O O O O O O O O V V Mo O O O O O O O O V V Mo O O O O O O O O", "substrate_atoms": 80, "positions_from_the_learned_potential_A": [[0.0, 8.89, 7.29], [0.01, 2.87, 8.23], [2.02, 7.92, 7.55], [2.03, 1.63, 8.04], [0.0, 5.17, 8.79], [2.03, 3.9, 9.53], [0.0, 8.55, 9.47], [2.02, 7.36, 9.92], [4.04, 0.87, 10.83], [0.01, 4.59, 11.21], [2.02, 9.37, 11.28], [2.03, 3.22, 11.91], [0.0, 6.73, 12.5], [2.02, 5.4, 13.12], [0.0, 0.58, 13.12], [2.02, 9.09, 13.64], [0.0, 2.55, 14.44], [0.0, 6.25, 14.96], [2.02, 1.43, 14.96], [2.02, 4.91, 15.57], [0.0, 8.43, 16.17], [2.02, 7.09, 16.79], [0.0, 2.27, 16.79], [2.02, 1.15, 17.31], [0.0, 4.24, 18.11], [0.0, 7.94, 18.63], [2.02, 3.12, 18.63], [2.02, 6.61, 19.24], [4.02, 0.47, 19.75], [2.03, 8.75, 20.53], [0.05, 3.94, 20.44], [2.07, 2.84, 20.99], [0.12, 5.8, 22.0], [3.92, 19.12, 22.16], [2.16, 4.67, 22.36], [2.06, 8.18, 22.94], [3.95, 1.92, 23.44], [1.94, 0.72, 23.89], [0.21, 5.15, 24.12], [2.27, 4.45, 24.88], [0.0, 18.53, 7.29], [0.01, 12.51, 8.23], [2.02, 17.55, 7.55], [2.03, 11.26, 8.04], [0.0, 14.81, 8.79], [2.03, 13.54, 9.53], [0.0, 18.18, 9.47], [2.02, 17.0, 9.92], [4.04, 10.51, 10.83], [0.01, 14.22, 11.21], [2.02, 19.0, 11.28], [2.03, 12.86, 11.91], [0.0, 16.37, 12.5], [2.02, 15.03, 13.12], [0.0, 10.22, 13.12], [2.02, 18.73, 13.64], [0.0, 12.19, 14.44], [0.0, 15.88, 14.96], [2.02, 11.06, 14.96], [2.02, 14.55, 15.57], [0.0, 18.07, 16.17], [2.02, 16.73, 16.79], [0.0, 11.91, 16.79], [2.02, 10.79, 17.31], [0.0, 13.88, 18.11], [0.0, 17.58, 18.63], [2.02, 12.76, 18.63], [2.02, 16.24, 19.24], [0.0, 10.12, 19.82], [1.98, 18.45, 20.43], [4.0, 13.7, 20.44], [1.97, 12.57, 20.97], [3.93, 15.69, 21.8], [0.02, 9.4, 22.23], [1.93, 14.53, 22.34], [1.89, 17.84, 22.79], [3.98, 11.8, 23.41], [1.98, 10.48, 23.47], [3.77, 15.72, 24.36], [1.83, 14.14, 24.69], [4.01, 0.21, 47.88], [4.01, 12.55, 47.89], [3.93, 16.02, 48.07], [1.61, 16.02, 48.12], [3.85, 6.39, 48.21], [3.6, 17.68, 48.71], [3.6, 14.35, 48.7], [1.56, 0.12, 48.15], [1.56, 12.64, 48.16], [3.71, 1.94, 47.93], [3.71, 10.82, 47.96], [0.04, 9.98, 46.33], [0.05, 2.8, 46.32], [0.05, 6.39, 46.55], [1.77, 6.39, 46.38], [3.63, 16.02, 46.31], [3.76, 8.33, 46.35], [3.76, 4.45, 46.35], [1.64, 10.09, 46.34], [1.64, 2.7, 46.32], [3.82, 12.67, 46.23], [3.82, 0.05, 46.23], [0.14, 0.29, 44.35], [0.14, 12.46, 44.35], [0.04, 16.01, 44.42], [1.73, 16.01, 44.51], [3.72, 6.38, 44.42], [3.75, 17.84, 44.26], [3.75, 14.19, 44.28], [1.72, 0.29, 44.39], [1.72, 12.47, 44.39], [3.79, 2.21, 44.57], [3.79, 10.55, 44.56], [0.06, 9.99, 42.64], [0.06, 2.77, 42.64], [4.02, 6.38, 42.64], [1.68, 6.38, 42.64], [3.63, 16.02, 42.64], [3.73, 8.26, 42.64], [3.72, 4.49, 42.64], [1.66, 9.98, 42.64], [1.66, 2.78, 42.64], [3.78, 11.99, 42.64], [3.77, 0.77, 42.64], [0.06, 0.35, 40.82], [0.06, 12.41, 40.82], [4.02, 16.02, 40.82], [1.68, 16.01, 40.82], [3.63, 6.38, 40.82], [3.73, 17.9, 40.82], [3.72, 14.13, 40.82], [1.66, 0.34, 40.82], [1.66, 12.42, 40.82], [3.78, 2.35, 40.82], [3.77, 10.4, 40.82], [0.06, 9.99, 39.0], [0.06, 2.77, 39.0], [4.02, 6.38, 39.0], [1.68, 6.38, 39.0], [3.63, 16.02, 39.0], [3.73, 8.26, 39.0], [3.72, 4.49, 39.0], [1.66, 9.98, 39.0], [1.66, 2.78, 39.0], [3.78, 11.99, 39.0], [3.77, 0.77, 39.0], [0.06, 0.35, 37.18], [0.06, 12.41, 37.18], [4.02, 16.02, 37.18], [1.68, 16.01, 37.18], [3.63, 6.38, 37.18], [3.73, 17.9, 37.18], [3.72, 14.13, 37.18], [1.66, 0.34, 37.18], [1.66, 12.42, 37.18], [3.78, 2.35, 37.18], [3.77, 10.4, 37.18], [0.06, 9.99, 35.36], [0.06, 2.77, 35.36], [4.02, 6.38, 35.36], [1.68, 6.38, 35.36], [3.63, 16.02, 35.36], [3.73, 8.26, 35.36], [3.72, 4.49, 35.36], [1.66, 9.98, 35.36], [1.66, 2.78, 35.36], [3.78, 11.99, 35.36], [3.77, 0.77, 35.36], [0.06, 0.35, 33.54], [0.06, 12.41, 33.54], [4.02, 16.02, 33.54], [1.68, 16.01, 33.54], [3.63, 6.38, 33.54], [3.73, 17.9, 33.54], [3.72, 14.13, 33.54], [1.66, 0.34, 33.54], [1.66, 12.42, 33.54], [3.78, 2.35, 33.54], [3.77, 10.4, 33.54], [0.06, 9.99, 31.72], [0.06, 2.77, 31.72], [4.02, 6.38, 31.72], [1.68, 6.38, 31.72], [3.63, 16.02, 31.72], [3.73, 8.26, 31.72], [3.72, 4.49, 31.72], [1.66, 9.98, 31.72], [1.66, 2.78, 31.72], [3.78, 11.99, 31.72], [3.77, 0.77, 31.72], [0.06, 0.34, 29.99], [0.09, 12.44, 30.03], [3.95, 16.03, 29.89], [1.61, 16.05, 29.78], [3.58, 6.43, 29.94], [3.66, 17.91, 29.87], [3.68, 14.18, 29.82], [1.65, 0.32, 29.92], [1.67, 12.5, 30.01], [3.72, 2.26, 29.91], [3.74, 10.47, 29.91], [0.03, 9.97, 28.14], [0.06, 2.9, 28.22], [3.92, 6.46, 28.04], [1.59, 6.43, 28.07], [3.71, 16.19, 27.76], [3.62, 8.3, 28.05], [3.69, 4.5, 28.39], [1.62, 9.97, 28.17], [1.66, 2.85, 28.13], [3.87, 12.08, 28.16], [3.89, 0.67, 27.98], [0.05, 0.86, 26.3], [0.09, 12.13, 26.47], [3.97, 16.57, 26.04], [1.71, 16.34, 25.99], [3.46, 6.05, 26.39], [3.73, 18.3, 25.77], [3.79, 13.81, 25.97], [1.67, 0.76, 25.99], [1.73, 12.2, 26.16], [3.74, 2.62, 26.35], [3.74, 10.41, 26.36]], "relaxed_positions_A": [[0.0, 8.89, 7.29], [0.01, 2.87, 8.23], [2.02, 7.92, 7.55], [2.03, 1.63, 8.04], [0.0, 5.17, 8.79], [2.03, 3.9, 9.53], [0.0, 8.55, 9.47], [2.02, 7.36, 9.92], [4.04, 0.87, 10.83], [0.01, 4.59, 11.21], [2.02, 9.37, 11.28], [2.03, 3.22, 11.91], [0.0, 6.73, 12.5], [2.02, 5.4, 13.12], [0.0, 0.58, 13.12], [2.02, 9.09, 13.64], [0.0, 2.55, 14.44], [0.0, 6.25, 14.96], [2.02, 1.43, 14.96], [2.02, 4.91, 15.57], [0.0, 8.43, 16.17], [2.02, 7.09, 16.79], [0.0, 2.27, 16.79], [2.02, 1.15, 17.31], [0.0, 4.24, 18.11], [0.0, 7.94, 18.63], [2.02, 3.12, 18.63], [2.02, 6.61, 19.24], [4.03, 0.48, 19.74], [2.03, 8.74, 20.57], [0.04, 3.93, 20.47], [2.06, 2.82, 20.99], [0.11, 5.8, 21.99], [3.92, 19.11, 22.13], [2.14, 4.67, 22.39], [2.05, 8.21, 22.99], [3.9, 1.88, 23.46], [1.88, 0.68, 23.97], [0.21, 5.16, 24.14], [2.26, 4.45, 24.88], [0.0, 18.53, 7.29], [0.01, 12.51, 8.23], [2.02, 17.55, 7.55], [2.03, 11.26, 8.04], [0.0, 14.81, 8.79], [2.03, 13.54, 9.53], [0.0, 18.18, 9.47], [2.02, 17.0, 9.92], [4.04, 10.51, 10.83], [0.01, 14.22, 11.21], [2.02, 19.0, 11.28], [2.03, 12.86, 11.91], [0.0, 16.37, 12.5], [2.02, 15.03, 13.12], [0.0, 10.22, 13.12], [2.02, 18.73, 13.64], [0.0, 12.19, 14.44], [0.0, 15.88, 14.96], [2.02, 11.06, 14.96], [2.02, 14.55, 15.57], [0.0, 18.07, 16.17], [2.02, 16.73, 16.79], [0.0, 11.91, 16.79], [2.02, 10.79, 17.31], [0.0, 13.88, 18.11], [0.0, 17.58, 18.63], [2.02, 12.76, 18.63], [2.02, 16.24, 19.24], [-0.0, 10.11, 19.84], [1.99, 18.44, 20.42], [4.0, 13.69, 20.47], [1.98, 12.54, 20.98], [3.94, 15.66, 21.8], [0.01, 9.4, 22.24], [1.93, 14.51, 22.39], [1.9, 17.86, 22.78], [3.97, 11.79, 23.45], [1.96, 10.49, 23.56], [3.79, 15.75, 24.43], [1.86, 14.14, 24.72], [4.01, 0.21, 47.88], [4.01, 12.55, 47.89], [3.94, 16.02, 48.07], [1.61, 16.02, 48.12], [3.86, 6.4, 48.21], [3.61, 17.69, 48.71], [3.61, 14.35, 48.7], [1.56, 0.13, 48.15], [1.57, 12.65, 48.16], [3.72, 1.95, 47.93], [3.72, 10.82, 47.96], [0.05, 9.99, 46.33], [0.06, 2.8, 46.32], [0.06, 6.39, 46.56], [1.78, 6.4, 46.38], [3.64, 16.03, 46.31], [3.77, 8.33, 46.35], [3.77, 4.46, 46.35], [1.65, 10.1, 46.34], [1.65, 2.7, 46.33], [3.83, 12.67, 46.23], [3.83, 0.06, 46.23], [0.14, 0.29, 44.36], [0.14, 12.47, 44.36], [0.04, 16.02, 44.43], [1.74, 16.02, 44.51], [3.73, 6.39, 44.43], [3.76, 17.85, 44.27], [3.76, 14.19, 44.28], [1.73, 0.29, 44.39], [1.73, 12.47, 44.39], [3.8, 2.21, 44.57], [3.8, 10.56, 44.57], [0.07, 9.99, 42.65], [0.07, 2.78, 42.65], [4.03, 6.38, 42.65], [1.69, 6.38, 42.65], [3.64, 16.02, 42.65], [3.74, 8.27, 42.65], [3.73, 4.5, 42.65], [1.67, 9.98, 42.65], [1.67, 2.79, 42.65], [3.78, 12.0, 42.65], [3.78, 0.77, 42.65], [0.07, 0.36, 40.83], [0.07, 12.41, 40.83], [4.03, 16.02, 40.83], [1.69, 16.02, 40.83], [3.64, 6.38, 40.83], [3.74, 17.9, 40.83], [3.73, 14.14, 40.83], [1.67, 0.34, 40.83], [1.67, 12.43, 40.83], [3.78, 2.36, 40.83], [3.78, 10.41, 40.83], [0.07, 9.99, 39.01], [0.07, 2.78, 39.01], [4.03, 6.38, 39.01], [1.69, 6.38, 39.01], [3.64, 16.02, 39.01], [3.74, 8.27, 39.01], [3.73, 4.5, 39.01], [1.67, 9.98, 39.01], [1.67, 2.79, 39.01], [3.78, 12.0, 39.01], [3.78, 0.77, 39.01], [0.07, 0.36, 37.19], [0.07, 12.41, 37.19], [4.03, 16.02, 37.19], [1.69, 16.02, 37.19], [3.64, 6.38, 37.19], [3.74, 17.9, 37.19], [3.73, 14.14, 37.19], [1.67, 0.34, 37.19], [1.67, 12.43, 37.19], [3.78, 2.36, 37.19], [3.78, 10.41, 37.19], [0.07, 9.99, 35.37], [0.07, 2.78, 35.37], [4.03, 6.38, 35.37], [1.69, 6.38, 35.37], [3.64, 16.02, 35.37], [3.74, 8.27, 35.37], [3.73, 4.5, 35.37], [1.67, 9.98, 35.37], [1.67, 2.79, 35.37], [3.78, 12.0, 35.37], [3.78, 0.77, 35.37], [0.07, 0.36, 33.55], [0.07, 12.41, 33.55], [4.03, 16.02, 33.55], [1.69, 16.02, 33.55], [3.64, 6.38, 33.55], [3.74, 17.9, 33.55], [3.73, 14.14, 33.55], [1.67, 0.34, 33.55], [1.67, 12.43, 33.55], [3.78, 2.36, 33.55], [3.78, 10.41, 33.55], [0.07, 9.99, 31.73], [0.07, 2.78, 31.73], [4.03, 6.38, 31.73], [1.69, 6.38, 31.73], [3.64, 16.02, 31.73], [3.74, 8.27, 31.73], [3.73, 4.5, 31.73], [1.67, 9.98, 31.73], [1.67, 2.79, 31.73], [3.78, 12.0, 31.73], [3.78, 0.77, 31.73], [0.07, 0.35, 29.97], [0.1, 12.45, 30.02], [3.98, 16.04, 29.89], [1.64, 16.05, 29.8], [3.61, 6.4, 29.95], [3.68, 17.91, 29.87], [3.71, 14.18, 29.83], [1.66, 0.33, 29.9], [1.69, 12.48, 29.99], [3.74, 2.28, 29.91], [3.75, 10.48, 29.92], [0.05, 9.97, 28.15], [0.07, 2.9, 28.23], [3.92, 6.46, 28.02], [1.59, 6.42, 28.05], [3.71, 16.17, 27.81], [3.63, 8.29, 28.12], [3.69, 4.51, 28.36], [1.64, 9.96, 28.18], [1.67, 2.86, 28.14], [3.9, 12.08, 28.14], [3.87, 0.73, 27.98], [0.07, 0.91, 26.29], [0.12, 12.09, 26.45], [4.02, 16.58, 26.09], [1.74, 16.35, 26.06], [3.47, 6.09, 26.37], [3.77, 18.31, 25.82], [3.84, 13.78, 25.98], [1.71, 0.8, 26.0], [1.76, 12.15, 26.14], [3.79, 2.67, 26.33], [3.77, 10.37, 26.37]], "largest_force_eV_per_A": 0.077}, "notes_on_the_results": {"warnings": ["The slab of LaCuOSe carries a field, by which its levels are put 0.20 eV higher at the interface than in its middle. The values are less sure for that.", "In the slab of V₂MoO₈, the elements' potentials have shifted from the bulk's by amounts that differ by 0.28 eV, and their mean places its edges.", "In r²SCAN's narrower gaps the two crystals' bands overlap, so charge that passes between them may make the offsets too small.", "The crystals have begun to react or mix, and the values include that. These atoms have lost at least half of their shortest bonds to their own crystal, and are bonded to the other: 1 O of V₂MoO₈ (from Mo to La)."]}, "run_times": ["structure search with the learned potential PET-MAD and D3 (223 atoms): 610 s on 16 vCPUs (Intel Xeon).", "r²SCAN+rVV10 potentials and edges of a bulk crystal in our DFT code, 2 runs (8 to 11 atoms): 5 to 14 s each on 16 vCPUs (AMD EPYC, Intel Xeon).", "HSE06 band edges of a bulk crystal in our DFT code, 2 runs (8 to 11 atoms): 14 to 19 s each on 16 vCPUs (Intel Xeon).", "r²SCAN+rVV10 relaxation of a slab in our DFT code, 5 runs (80 to 223 atoms): 203 to 4,106 s each on 16 vCPUs (Intel Xeon).", "r²SCAN+rVV10 single point of a slab in our DFT code, 2 runs (223 atoms): 350 to 565 s each on 60 vCPUs (Intel Xeon).", "r²SCAN+rVV10 single point of a slab in our DFT code, 3 runs (80 to 143 atoms): 109 to 131 s each on 16 vCPUs (Intel Xeon)."]}